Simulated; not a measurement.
{"material": "Pnma Ni₂Si(001) on P2₁/c As₂Se₃(010)", "family": "metals on semiconductors and insulators", "design": {"substrate": "As2Se3", "film": "Ni2Si", "fit": 1}, "method": "One abrupt interface between two stoichiometric slabs in vacuum, at 0 K, with the film strained to the substrate. Each crystal was relaxed beforehand in r²SCAN+rVV10 in VASP. The learned potential PET-MAD ranked its faces and endings, and with D3 chose the arrangement, and but for a ferromagnet set the film's thinning and inner displacements and each slab's far face, which DFT holds as they are. r²SCAN+rVV10 in our DFT code (PAW, 480 eV, dipole correction) relaxed up to 6 Å on each side of the interface, and the same atoms of each slab alone, for up to three pairs of endings. The values are those of the pair with the highest work of separation less what its two cuts cost in the potential. Band edges are those of the unstrained bulk crystals in HSE06, plus any spin–orbit shift from r²SCAN in VASP, lined up by the atoms' potentials in each slab's middle, and followed to the interface along any field there.", "check_against_measurements": {"summary": "The barriers were compared with published measurements on 249 pairs, whatever face was measured and with a pair's two barriers related by its measured gap, and were 0.45 eV off for electrons and 0.53 for holes (root mean square), with the largest misses on wide gaps. Their differences between two substrates under one metal beat predicting none, though for electrons only narrowly without the gaps of over 5 eV, but those between two metals on one substrate didn't: they were 0.44 eV off against 0.38, though 70% of those measured at 0.2 eV or more had the right sign. The works were compared with those of 62 pairs, mostly from liquid drops on ceramics or glass and then raised by 28% (the median by which the solid metals' calculated surface energies exceed their liquids' measured surface tensions), and were 0.76 J/m² too high on average, most of all on nitrides, SiC and diamond, and their differences were worse than predicting none (1.04 against 0.54 J/m²). The dipole is unchecked. Where two metals' barriers were calculated to differ by 0.65 eV or more, the measured difference was typically a third of that, so a ranking of metals is the calculation's, and may not hold in real contacts. The 25 electron barriers that were calculated at 0.6 eV or less, with 1.5 eV or more for holes, were 0.5 eV too low on average. About a fifth of the library was added after this comparison: most of its magnets, ordered alloys and semimetals, every crystal of over 24 atoms, and those with Pr, Nd or a noble gas. Eleven electron barriers with those metals, seven of them Cr's, were then 0.77 eV off, or 0.43 without Cr on BN, which was 2.2 eV too low. Three more were stopped unfinished.", "properties": {"electron barrier": {"bar": "missed, with an error in a change of substrate of 0.63 eV, against a bar of 0.40 and 1.31 for predicting no change", "least_change_taken_as_resolved": "0.65 eV"}, "hole barrier": {"bar": "missed, with an error in a change of substrate of 0.80 eV, against a bar of 0.40 and 1.71 for predicting no change", "least_change_taken_as_resolved": "0.8 eV"}}, "failed": {"a barrier's change between two metals on one substrate": "an error of 0.44 eV, against a bar of 0.40 and 0.38 for predicting no change", "work of separation": "an error in a change of 1.04 J/m², against a bar of 0.45 and 0.54 for predicting no change"}}, "warnings": ["Nothing tests whether the two crystals would react, or whether this interface could be grown. Other faces, endings or oxygen contents can give very different values."], "caution": "Some of these results are doubtful; see the notes after them.", "substrate": {"formula": "As2Se3", "space_group": "P2_1/c", "lattice_lengths_A": [4.306, 9.982, 12.828], "face": "(010)", "cells_in_the_ending": 1, "outer_planes_before_relaxing": "Se₂, As₂Se at 1.0 Å, As₂Se at 2.2 Å, Se₂ at 3.0 Å", "hse06_gap_eV": 1.96, "spin_orbit_coupling_included": true, "bare_ionisation_energy_eV": 5.66, "bare_electron_affinity_eV": 3.69}, "film": {"formula": "Ni2Si", "space_group": "Pnma", "lattice_lengths_A": [4.913, 3.698, 6.996], "face": "(001)", "cells_in_the_ending": 1, "outer_planes_before_relaxing": "Ni, Si at 0.6 Å, Ni at 1.0 Å, Ni at 1.9 Å", "bare_work_function_eV": 4.82}, "fit": "6 cells of Ni₂Si(001) on 2 of As₂Se₃(010), with [120] along [100], in 104.4 Å² and 244 atoms; the film is strained by +0.5% and −4.7% in the plane and +2.5% along its normal", "values": {"electron_barrier_eV": 1.14, "hole_barrier_eV": 0.82, "work_of_separation_J_per_m2": 1.21, "shortest_distance_across_A": 2.27, "interface_dipole_eV": -0.02}, "standard_errors": {"work_of_separation_J_per_m2": 0.05, "electron_barrier_eV": 0.03, "hole_barrier_eV": 0.03, "interface_dipole_eV": 0.16, "shortest_distance_across_A": 0.03}, "definitions": {"electron_barrier_eV": "The substrate's conduction edge less the Fermi level.", "hole_barrier_eV": "The Fermi level less the substrate's valence edge.", "work_of_separation_J_per_m2": "The energy to part the interface into two relaxed slabs, with the film still strained.", "shortest_distance_across_A": "The shortest distance between an atom of the substrate and one of the film.", "interface_dipole_eV": "How far joining raises the film's levels against the substrate's, from where a common vacuum level puts them.", "standard_errors": "Rough allowances for tied endings, a field in a slab or charge in r²SCAN's bands. They aren't statistical, and leave out the method's own error."}, "search": ["the learned potential PET-MAD, with D3's dispersion, relaxed 48 placings of 3 pairs of endings, and has a work of separation of 1.42 J/m² for this one", "As₂Se₃ ends, before relaxing and in one cell of its face, in Se₂, As₂Se at 1.0 Å, As₂Se at 2.2 Å, Se₂ at 3.0 Å", "Ni₂Si ends, before relaxing and in one cell of its face, in Ni, Si at 0.6 Å, Ni at 1.0 Å, Ni at 1.9 Å"], "other_endings": ["in the same DFT with Ni₂Si ending in Ni, Si at 0.4 Å, Ni at 1.0 Å, Ni at 1.6 Å, which ranks 0.01 J/m² behind: electron barrier 1.19 eV, hole barrier 0.77 eV, dipole −0.33 eV and work of separation 1.12 J/m²", "in the same DFT with Ni₂Si ending in Si, Ni at 0.4 Å, Ni at 1.2 Å, Si at 1.6 Å, which ranks 0.36 J/m² behind: electron barrier 1.20 eV, hole barrier 0.77 eV, dipole +0.23 eV and work of separation 0.88 J/m²", "another pair of endings ties with the first, in this ranking or in the potential's alone, so its values could have come first"], "bonding": "shortest distance across 2.27 Å (Ni–Se, the film's atom first); contacts within 1.17 times their covalent radii and 0.7 Å of both atoms' shortest: Ni–Se 8.6 per nm² at 2.27–2.58 Å, Ni–As 5.7 per nm² at 2.30–2.45 Å, Si–Se 1.9 per nm² at 2.45–2.49 Å", "structure": {"cell_A": [[8.613, 0.0, 0.0], [-0.109, 12.122, 0.0], [0.0, 0.0, 51.2]], "symbols": "Se Se As As Se Se As As Se Se Se Se As As Se Se As As Se Se Se Se As As Se Se As As Se Se Se Se As As Se Se As As Se Se Se Se As As Se Se As As Se Se Se Se As As Se Se As As Se Se Se Se As As Se Se As As Se Se Se Se As As Se Se As As Se Se Se Se As As Se Se As As Se Se Se Se As As Se Se As As Se Se Ni Si Ni Ni Si Ni Ni Si Ni Ni Si Ni Ni Si Ni Ni Si Ni Ni Si Ni Ni Si Ni Ni Si Ni Ni Si Ni Ni Si Ni Ni Si Ni Ni Si Ni Ni Si Ni Ni Si Ni Ni Si Ni Ni Si Ni Ni Si Ni Ni Si Ni Ni Si Ni Ni Si Ni Ni Si Ni Ni Si Ni Ni Si Ni Ni Si Ni Ni Si Ni Ni Si Ni Ni Si Ni Ni Si Ni Ni Si Ni Ni Si Ni Ni Si Ni Ni Si Ni Ni Si Ni Ni Si Ni Ni Si Ni Ni Si Ni Ni Si Ni Ni Si Ni Ni Si Ni Ni Si Ni Ni Si Ni Ni Si Ni Ni Si Ni Ni Si Ni Ni Si Ni Ni Si Ni Ni Si Ni", "substrate_atoms": 100, "positions_from_the_learned_potential_A": [[2.31, 10.37, 6.54], [2.38, 4.96, 6.69], [3.85, 12.05, 7.38], [3.94, 3.3, 7.53], [0.33, 7.64, 7.58], [2.53, 1.57, 8.52], [1.75, 9.35, 8.62], [1.75, 6.02, 8.74], [0.17, 11.0, 9.44], [0.22, 4.33, 9.62], [4.12, 7.92, 11.52], [4.18, 1.18, 11.8], [2.62, 6.2, 12.37], [2.61, 2.86, 12.59], [1.81, 10.65, 12.63], [4.01, 4.59, 13.59], [0.4, 8.92, 13.64], [0.52, 0.13, 13.86], [1.97, 7.25, 14.42], [2.02, 1.86, 14.7], [2.17, 10.26, 16.51], [2.23, 4.88, 16.8], [3.68, 11.99, 17.36], [3.8, 3.2, 17.58], [0.18, 7.53, 17.62], [2.39, 1.47, 18.58], [1.59, 9.26, 18.63], [1.58, 5.93, 18.85], [0.02, 10.94, 19.41], [0.07, 4.2, 19.7], [4.12, 7.92, 21.5], [4.18, 1.18, 21.79], [2.62, 6.2, 22.35], [2.61, 2.86, 22.57], [1.81, 10.65, 22.61], [4.01, 4.59, 23.57], [0.4, 8.92, 23.62], [0.52, 0.13, 23.84], [1.97, 7.25, 24.4], [2.02, 1.86, 24.69], [1.63, 10.39, 26.7], [2.52, 5.07, 26.96], [3.45, 11.91, 27.11], [3.96, 3.18, 27.36], [0.73, 7.41, 28.93], [2.42, 1.54, 28.31], [1.22, 9.69, 29.83], [3.1, 6.59, 28.8], [8.01, 11.26, 29.53], [0.95, 4.07, 29.85], [6.62, 10.37, 6.54], [6.69, 4.96, 6.69], [8.16, 12.05, 7.38], [8.25, 3.3, 7.53], [4.64, 7.64, 7.58], [6.84, 1.57, 8.52], [6.05, 9.35, 8.62], [6.05, 6.02, 8.74], [4.48, 11.0, 9.44], [4.52, 4.33, 9.62], [8.43, 7.92, 11.52], [8.48, 1.18, 11.8], [6.92, 6.2, 12.37], [6.91, 2.86, 12.59], [6.11, 10.65, 12.63], [8.32, 4.59, 13.59], [4.71, 8.92, 13.64], [4.82, 0.13, 13.86], [6.28, 7.25, 14.42], [6.33, 1.86, 14.7], [6.48, 10.26, 16.51], [6.53, 4.88, 16.8], [7.99, 11.99, 17.36], [8.1, 3.2, 17.58], [4.49, 7.53, 17.62], [6.7, 1.47, 18.58], [5.9, 9.26, 18.63], [5.89, 5.93, 18.85], [4.33, 10.94, 19.41], [4.38, 4.2, 19.7], [8.43, 7.92, 21.5], [8.48, 1.18, 21.79], [6.92, 6.2, 22.35], [6.91, 2.86, 22.57], [6.11, 10.65, 22.61], [8.32, 4.59, 23.57], [4.71, 8.92, 23.62], [4.82, 0.13, 23.84], [6.28, 7.25, 24.4], [6.33, 1.86, 24.69], [6.77, 10.02, 26.61], [6.93, 5.25, 27.39], [8.29, 11.8, 27.08], [8.1, 3.29, 27.74], [4.17, 8.11, 27.29], [6.59, 1.66, 28.67], [5.66, 9.26, 28.82], [6.54, 6.18, 29.85], [4.39, 11.28, 29.32], [4.71, 4.02, 29.63], [1.68, 2.14, 44.66], [6.71, 0.11, 44.14], [8.02, 1.97, 43.78], [8.46, 11.8, 42.9], [1.25, 1.53, 42.53], [6.2, 11.66, 41.78], [7.73, 1.56, 41.27], [8.34, 11.64, 40.57], [1.35, 1.68, 40.21], [6.5, 12.08, 39.32], [8.14, 2.15, 38.94], [0.24, 0.1, 38.27], [1.66, 2.12, 37.67], [6.72, 0.13, 37.0], [8.03, 1.98, 36.65], [8.44, 11.78, 35.73], [1.26, 1.57, 35.38], [6.21, 11.67, 34.62], [7.75, 1.56, 34.2], [8.31, 11.61, 33.4], [1.34, 1.74, 33.03], [6.5, 12.12, 32.06], [7.97, 2.06, 31.84], [0.4, 0.17, 31.33], [4.57, 0.12, 44.66], [0.88, 10.21, 44.14], [2.19, 12.08, 43.78], [2.73, 9.78, 42.9], [4.03, 11.63, 42.53], [0.48, 9.64, 41.78], [1.89, 11.66, 41.27], [2.62, 9.62, 40.57], [4.13, 11.78, 40.21], [0.78, 10.06, 39.32], [2.41, 0.13, 38.94], [3.02, 10.2, 38.27], [4.55, 0.1, 37.67], [0.89, 10.23, 37.0], [2.19, 12.09, 36.63], [2.71, 9.76, 35.73], [4.05, 11.65, 35.39], [0.49, 9.65, 34.6], [1.88, 11.67, 34.12], [2.68, 9.68, 33.36], [4.19, 11.8, 33.05], [0.81, 9.95, 32.09], [2.53, 0.26, 31.83], [3.07, 10.4, 31.04], [7.4, 4.16, 44.66], [3.82, 2.13, 44.14], [5.13, 3.99, 43.78], [5.68, 1.7, 42.9], [6.97, 3.55, 42.53], [3.42, 1.56, 41.78], [4.84, 3.58, 41.27], [5.56, 1.54, 40.57], [7.08, 3.7, 40.21], [3.72, 1.98, 39.32], [5.25, 4.17, 38.94], [5.97, 2.12, 38.27], [7.39, 4.14, 37.67], [3.83, 2.15, 37.0], [5.14, 4.01, 36.66], [5.66, 1.67, 35.73], [6.99, 3.58, 35.42], [3.4, 1.54, 34.69], [4.81, 3.57, 34.27], [5.66, 1.59, 33.34], [7.09, 3.71, 33.1], [3.8, 2.05, 32.27], [5.14, 4.05, 32.09], [5.94, 2.33, 30.85], [1.62, 8.2, 44.66], [6.66, 6.17, 44.14], [7.97, 8.04, 43.78], [8.51, 5.74, 42.9], [1.2, 7.59, 42.53], [6.26, 5.6, 41.78], [7.67, 7.62, 41.27], [8.4, 5.58, 40.57], [1.3, 7.74, 40.21], [6.56, 6.02, 39.32], [8.08, 8.21, 38.94], [0.19, 6.16, 38.27], [1.61, 8.18, 37.67], [6.66, 6.19, 37.0], [7.97, 8.05, 36.64], [8.49, 5.73, 35.73], [1.21, 7.63, 35.42], [6.26, 5.61, 34.63], [7.66, 7.63, 34.18], [8.44, 5.65, 33.36], [1.31, 7.74, 33.09], [6.55, 5.98, 32.13], [8.06, 8.08, 31.85], [0.15, 6.16, 30.81], [4.51, 6.18, 44.66], [0.93, 4.15, 44.14], [2.24, 6.02, 43.78], [2.79, 3.72, 42.9], [4.08, 5.57, 42.53], [0.54, 3.58, 41.78], [1.95, 5.6, 41.27], [2.68, 3.56, 40.57], [4.19, 5.72, 40.21], [0.83, 4.0, 39.32], [2.36, 6.19, 38.94], [3.08, 4.14, 38.27], [4.5, 6.16, 37.67], [0.94, 4.17, 37.0], [2.25, 6.03, 36.66], [2.76, 3.71, 35.75], [4.11, 5.62, 35.41], [0.53, 3.61, 34.62], [1.95, 5.62, 34.22], [2.65, 3.61, 33.41], [4.18, 5.79, 33.07], [0.74, 3.99, 32.12], [2.3, 6.16, 31.9], [3.01, 4.17, 31.16], [7.35, 10.22, 44.66], [3.77, 8.19, 44.14], [5.08, 10.06, 43.78], [5.62, 7.76, 42.9], [6.92, 9.61, 42.53], [3.37, 7.62, 41.78], [4.78, 9.64, 41.27], [5.51, 7.6, 40.57], [7.02, 9.76, 40.21], [3.67, 8.04, 39.32], [5.19, 10.23, 38.94], [5.91, 8.18, 38.27], [7.33, 10.2, 37.67], [3.78, 8.21, 37.0], [5.09, 10.06, 36.65], [5.6, 7.74, 35.72], [6.95, 9.65, 35.38], [3.37, 7.64, 34.64], [4.8, 9.64, 34.23], [5.53, 7.66, 33.32], [7.03, 9.75, 32.99], [3.65, 8.08, 32.11], [5.09, 10.03, 31.95], [5.97, 8.18, 30.94]], "relaxed_positions_A": [[2.31, 10.37, 6.54], [2.38, 4.96, 6.69], [3.85, 12.05, 7.38], [3.94, 3.3, 7.53], [0.33, 7.64, 7.58], [2.53, 1.57, 8.52], [1.75, 9.35, 8.62], [1.75, 6.02, 8.74], [0.17, 11.0, 9.44], [0.22, 4.33, 9.62], [4.12, 7.92, 11.52], [4.18, 1.18, 11.8], [2.62, 6.2, 12.37], [2.61, 2.86, 12.59], [1.81, 10.65, 12.63], [4.01, 4.59, 13.59], [0.4, 8.92, 13.64], [0.52, 0.13, 13.86], [1.97, 7.25, 14.42], [2.02, 1.86, 14.7], [2.17, 10.26, 16.51], [2.23, 4.88, 16.8], [3.68, 11.99, 17.36], [3.8, 3.2, 17.58], [0.18, 7.53, 17.62], [2.39, 1.47, 18.58], [1.59, 9.26, 18.63], [1.58, 5.93, 18.85], [0.02, 10.94, 19.41], [0.07, 4.2, 19.7], [4.12, 7.92, 21.5], [4.18, 1.18, 21.79], [2.62, 6.2, 22.35], [2.61, 2.86, 22.57], [1.81, 10.65, 22.61], [4.01, 4.59, 23.57], [0.4, 8.92, 23.62], [0.52, 0.13, 23.84], [1.97, 7.25, 24.4], [2.02, 1.86, 24.69], [1.65, 10.37, 26.66], [2.43, 5.04, 27.08], [3.47, 11.86, 27.1], [3.98, 3.18, 27.38], [0.69, 7.38, 28.87], [2.43, 1.51, 28.28], [1.2, 9.67, 29.85], [3.1, 6.61, 28.82], [8.03, 11.28, 29.56], [0.81, 3.77, 29.95], [6.62, 10.37, 6.54], [6.69, 4.96, 6.69], [8.16, 12.05, 7.38], [8.25, 3.3, 7.53], [4.64, 7.64, 7.58], [6.84, 1.57, 8.52], [6.05, 9.35, 8.62], [6.05, 6.02, 8.74], [4.48, 11.0, 9.44], [4.52, 4.33, 9.62], [8.43, 7.92, 11.52], [8.48, 1.18, 11.8], [6.92, 6.2, 12.37], [6.91, 2.86, 12.59], [6.11, 10.65, 12.63], [8.32, 4.59, 13.59], [4.71, 8.92, 13.64], [4.82, 0.13, 13.86], [6.28, 7.25, 14.42], [6.33, 1.86, 14.7], [6.48, 10.26, 16.51], [6.53, 4.88, 16.8], [7.99, 11.99, 17.36], [8.1, 3.2, 17.58], [4.49, 7.53, 17.62], [6.7, 1.47, 18.58], [5.9, 9.26, 18.63], [5.89, 5.93, 18.85], [4.33, 10.94, 19.41], [4.38, 4.2, 19.7], [8.43, 7.92, 21.5], [8.48, 1.18, 21.79], [6.92, 6.2, 22.35], [6.91, 2.86, 22.57], [6.11, 10.65, 22.61], [8.32, 4.59, 23.57], [4.71, 8.92, 23.62], [4.82, 0.13, 23.84], [6.28, 7.25, 24.4], [6.33, 1.86, 24.69], [6.75, 10.05, 26.58], [6.74, 5.1, 27.23], [8.29, 11.78, 27.1], [7.97, 3.23, 27.57], [4.23, 8.07, 27.28], [6.5, 1.61, 28.64], [5.7, 9.25, 28.81], [6.6, 6.26, 29.84], [4.35, 11.25, 29.36], [4.71, 4.06, 29.62], [1.71, 2.19, 44.69], [6.74, 0.16, 44.17], [8.05, 2.02, 43.81], [8.48, 11.85, 42.93], [1.28, 1.58, 42.55], [6.23, 11.71, 41.81], [7.76, 1.61, 41.29], [8.37, 11.69, 40.6], [1.38, 1.73, 40.23], [6.53, 12.13, 39.35], [8.17, 2.2, 38.96], [0.27, 0.15, 38.3], [1.69, 2.17, 37.7], [6.75, 0.18, 37.03], [8.06, 2.03, 36.65], [8.43, 11.79, 35.75], [1.23, 1.52, 35.35], [6.19, 11.66, 34.69], [7.76, 1.52, 34.11], [8.24, 11.53, 33.44], [1.34, 1.81, 33.02], [6.46, 12.05, 32.1], [8.22, 2.31, 31.5], [0.34, 0.2, 31.41], [4.6, 0.17, 44.69], [0.91, 10.26, 44.17], [2.22, 12.12, 43.81], [2.76, 9.83, 42.93], [4.06, 11.68, 42.55], [0.51, 9.69, 41.81], [1.92, 11.71, 41.29], [2.65, 9.67, 40.6], [4.16, 11.83, 40.23], [0.81, 10.11, 39.35], [2.44, 0.18, 38.96], [3.05, 10.25, 38.3], [4.58, 0.15, 37.7], [0.92, 10.28, 37.03], [2.21, 12.13, 36.64], [2.71, 9.78, 35.74], [4.01, 11.63, 35.37], [0.47, 9.65, 34.67], [1.84, 11.69, 34.07], [2.65, 9.69, 33.37], [4.15, 11.83, 33.06], [0.76, 9.94, 32.11], [2.51, 0.31, 31.79], [3.03, 10.39, 31.07], [7.43, 4.21, 44.69], [3.85, 2.18, 44.17], [5.16, 4.04, 43.81], [5.7, 1.75, 42.93], [7.0, 3.6, 42.55], [3.45, 1.61, 41.81], [4.87, 3.63, 41.29], [5.59, 1.59, 40.6], [7.11, 3.75, 40.23], [3.75, 2.02, 39.35], [5.28, 4.22, 38.96], [6.0, 2.17, 38.3], [7.42, 4.19, 37.7], [3.86, 2.2, 37.03], [5.18, 4.05, 36.67], [5.66, 1.68, 35.73], [6.97, 3.54, 35.37], [3.39, 1.55, 34.73], [4.85, 3.56, 34.24], [5.65, 1.57, 33.32], [7.14, 3.66, 33.01], [3.8, 2.08, 32.26], [5.18, 4.06, 32.07], [6.04, 2.34, 30.89], [1.65, 8.25, 44.69], [6.69, 6.22, 44.17], [8.0, 8.08, 43.81], [8.54, 5.79, 42.93], [1.22, 7.64, 42.55], [6.29, 5.65, 41.81], [7.7, 7.67, 41.29], [8.43, 5.63, 40.6], [1.33, 7.79, 40.23], [6.58, 6.07, 39.35], [8.11, 8.26, 38.96], [0.22, 6.21, 38.3], [1.64, 8.23, 37.7], [6.69, 6.24, 37.03], [7.99, 8.1, 36.66], [8.49, 5.74, 35.78], [1.2, 7.61, 35.44], [6.26, 5.59, 34.67], [7.66, 7.62, 34.19], [8.37, 5.63, 33.45], [1.34, 7.79, 33.16], [6.57, 6.02, 32.13], [8.11, 7.99, 31.84], [0.17, 6.04, 30.71], [4.54, 6.23, 44.69], [0.96, 4.2, 44.17], [2.27, 6.06, 43.81], [2.82, 3.77, 42.93], [4.11, 5.62, 42.55], [0.56, 3.63, 41.81], [1.98, 5.65, 41.29], [2.7, 3.61, 40.6], [4.22, 5.77, 40.23], [0.86, 4.05, 39.35], [2.39, 6.24, 38.96], [3.11, 4.19, 38.3], [4.53, 6.21, 37.7], [0.97, 4.22, 37.03], [2.28, 6.07, 36.67], [2.78, 3.72, 35.78], [4.09, 5.59, 35.39], [0.52, 3.59, 34.72], [1.94, 5.62, 34.19], [2.68, 3.58, 33.48], [4.17, 5.77, 33.04], [0.9, 4.19, 32.26], [2.26, 6.24, 31.87], [3.04, 4.22, 31.17], [7.38, 10.27, 44.69], [3.8, 8.24, 44.17], [5.11, 10.1, 43.81], [5.65, 7.81, 42.93], [6.95, 9.66, 42.55], [3.4, 7.67, 41.81], [4.81, 9.69, 41.29], [5.54, 7.65, 40.6], [7.05, 9.81, 40.23], [3.7, 8.09, 39.35], [5.22, 10.28, 38.96], [5.94, 8.23, 38.3], [7.36, 10.25, 37.7], [3.8, 8.26, 37.03], [5.11, 10.12, 36.66], [5.61, 7.75, 35.75], [6.92, 9.63, 35.38], [3.37, 7.63, 34.71], [4.79, 9.64, 34.21], [5.51, 7.62, 33.36], [7.01, 9.66, 33.0], [3.66, 8.1, 32.14], [5.1, 10.09, 31.93], [5.96, 8.18, 31.0]], "largest_force_eV_per_A": 0.075}, "notes_on_the_results": {"known_limit": "The crystals have begun to react or mix, which the values include, where atoms have lost at least half of their shortest bonds to their own crystal and are bonded to the other: 1 Se of As₂Se₃ (from As to Ni). Against measurements of liquid metals on crystals with a gap, this method's works of separation did worse than predicting no change. They are those of ideal, clean faces, and can be many times the measured ones, above all on diamond, SiC and nitrides. Where a line on other endings gives only their values, their warnings weren't printed. Such an ending may have a field, charge in its bands, next to no gap or rearranged atoms, as about half of those in a test of junctions did.", "warnings": ["The interface has rearranged, moving an atom of As in As₂Se₃ by 1.7 Å. The work includes that, and another search could end elsewhere."]}, "run_times": ["structure search with the learned potential PET-MAD and D3 (244 atoms): 741 s on 16 vCPUs (AMD EPYC).", "r²SCAN+rVV10 potentials and edges of a bulk crystal in our DFT code (20 atoms): 7 s on 16 vCPUs (AMD EPYC).", "HSE06 band edges of a bulk crystal in our DFT code (20 atoms): 35 s on 16 vCPUs (AMD EPYC).", "r²SCAN+rVV10 relaxation of a slab in our DFT code, 7 runs (100 to 244 atoms): 244 to 1,498 s each on 16 vCPUs (AMD EPYC, Intel Xeon).", "r²SCAN+rVV10 single point of a slab in our DFT code, 3 runs (244 atoms): 545 to 1,157 s each on 60 vCPUs (AMD EPYC).", "r²SCAN+rVV10 single point of a slab in our DFT code, 4 runs (100 to 144 atoms): 288 to 477 s each on 16 vCPUs (AMD EPYC)."]}